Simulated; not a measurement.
{"material": "F-43m CdSe(110) on Fd-3m Ca₂Ta₂O₇(110)", "family": "junctions of semiconductors and insulators", "design": {"substrate": "Ca2Ta2O7", "film": "CdSe F-43m", "fit": 1}, "method": "One abrupt interface between two stoichiometric slabs in vacuum, at 0 K, with the film strained to the substrate. Indices are on the axes of each space group's standard setting. Each crystal was relaxed beforehand in r²SCAN+rVV10 in VASP. The learned potential PET-MAD ranked its faces and endings, and with D3 chose the arrangement, and but for magnetic metals and some other magnets set the film's thinning and inner displacements and each slab's far face, which DFT holds as they are. r²SCAN+rVV10 in our DFT code (PAW, 480 eV, dipole correction) relaxed up to 6 Å on each side of the interface, and the same atoms of each slab alone, for up to three pairs of endings. The values are those of the pair with the highest work of separation less the cost of its two cuts, which is the potential's less what the bare slabs gain in DFT. Band edges are those of the unstrained bulk crystals in HSE06, plus any spin–orbit shift from r²SCAN in VASP, lined up by the atoms' potentials in each slab's middle, and followed to the interface along any field there.", "check_against_measurements": {"summary": "The valence offsets were compared with published measurements on 103 pairs, whatever face was measured, and the conduction offsets on 40, many of them derived from measured gaps. They were 0.91 and 0.93 eV off (root mean square). Half of the valence offsets were within 0.38 eV, but 19 missed by over 1 eV, and the worst by 3.9 eV. Sorted afterwards, those with a face that is said to be made neutral by a partly filled plane, or with a warning of a field, did no better than predicting no change, and those with a gap of over 6 eV were about 1.2 eV off. The work and the dipole are unchecked. About a fifth of the library was added after this comparison: most of its magnets, ordered alloys and semimetals, every crystal of over 24 atoms, and those with Pr, Nd or a noble gas.", "properties": {"valence offset": {"bar": "missed, with a mean error in a change of 0.92 eV, against a bar of 0.35 and 1.76 for predicting no change", "least_change_taken_as_resolved": "0.95 eV"}, "conduction offset": {"bar": "missed, with a mean error in a change of 0.70 eV, against a bar of 0.35 and 1.42 for predicting no change", "least_change_taken_as_resolved": "0.95 eV"}}}, "known_limit": "Our DFT code often warns that a k-mesh, which is shifted off Γ, lacks the crystal's symmetry. For 107 bulk crystals with that warning, the HSE06 gaps were within 0.1 eV of VASP's. Its effect on the slabs is untested.", "warnings": ["Nothing tests how far the two crystals would react in time, or whether this interface could be grown. Other faces, endings or oxygen contents can give very different values."], "caution": "Some of these results are doubtful; see the notes after them.", "substrate": {"formula": "Ca2Ta2O7", "space_group": "Fd-3m", "lattice_lengths_A": [10.412, 10.412, 10.412], "face": "(110)", "cells_in_the_ending": 1, "outer_planes_before_relaxing": "O₂, CaTa at 0.4 Å, O₂ at 0.8 Å, Ca₂Ta₂O₆ at 2.3 Å (the cut goes through a plane of O₄, and leaves it partly filled, with O₂)", "on_the_relaxed_bare_face": "each element's outermost atom lies at a depth of 0.0 Å for O, 0.5 Å for Ca and 0.5 Å for Ta", "hse06_gap_eV": 3.71, "r2scan_rvv10_gap_without_spin_orbit_coupling_eV": 2.78, "spin_orbit_coupling_included": true, "bare_ionisation_energy_eV": 6.14, "bare_electron_affinity_eV": 2.43}, "film": {"formula": "CdSe", "space_group": "F-43m", "lattice_lengths_A": [6.111, 6.111, 6.111], "face": "(110)", "cells_in_the_ending": 1, "outer_planes_before_relaxing": "CdSe, CdSe at 2.2 Å", "on_the_relaxed_bare_face": "each element's outermost atom lies at a depth of 0.0 Å for Se and 0.8 Å for Cd", "note": "The lattice lengths are the unstrained crystal's, and the bare levels the strained film's.", "hse06_gap_eV": 1.39, "r2scan_rvv10_gap_without_spin_orbit_coupling_eV": 1.01, "spin_orbit_coupling_included": true, "bare_ionisation_energy_eV": 6.14, "bare_electron_affinity_eV": 4.75}, "fit": "3 cells of CdSe(110) on 1 of Ca₂Ta₂O₇(110), with [1-1-2] along [1-10], in 76.7 Å² and 176 atoms; the film is strained by −1.6% and −1.6% in the plane and +1.7% along its normal", "values": {"valence_offset_eV": 0.26, "conduction_offset_eV": -2.07, "work_of_separation_J_per_m2": 0.36, "shortest_distance_across_A": 2.28, "interface_dipole_eV": 0.26, "alignment": "straddling (type I), with the lower conduction edge in CdSe and the higher valence edge in CdSe"}, "standard_errors": {}, "definitions": {"valence_offset_eV": "The film's valence edge less the substrate's.", "conduction_offset_eV": "The film's conduction edge less the substrate's.", "work_of_separation_J_per_m2": "The energy to part the interface into two relaxed slabs, with the film still strained.", "shortest_distance_across_A": "The shortest distance between an atom of the substrate and one of the film.", "interface_dipole_eV": "How far joining raises the film's levels against the substrate's, from where a common vacuum level puts them."}, "search": ["the learned potential PET-MAD, with D3's dispersion, relaxed 32 placings, and has a work of separation of 0.39 J/m² for this one", "Ca₂Ta₂O₇ ends, before relaxing and in one cell of its face, in O₂, CaTa at 0.4 Å, O₂ at 0.8 Å, Ca₂Ta₂O₆ at 2.3 Å (the cut goes through a plane of O₄, and leaves it partly filled, with O₂)", "CdSe ends, before relaxing and in one cell of its face, in CdSe, CdSe at 2.2 Å"], "other_endings": [], "bonding": "shortest distance across 2.28 Å (Cd–O, the film's atom first); contacts within 1.17 times their covalent radii and 0.7 Å of both atoms' shortest: Cd–O 2.6 per nm² at 2.28–2.37 Å, Se–Ta 1.3 per nm² at 2.74 Å, Se–Ca 1.3 per nm² at 3.26 Å", "structure": {"cell_A": [[7.362, 0.0, 0.0], [0.0, 10.412, 0.0], [0.0, 0.0, 56.0]], "symbols": "O O Ca Ta O O Ca Ca Ta Ta O O O O O O O O O O Ca Ca Ta Ta O O O O Ca Ca Ta Ta O O O O O O O O O O Ca Ca Ta Ta O O O O Ca Ca Ta Ta O O O O O O O O O O Ca Ca Ta Ta O O O O Ca Ca Ta Ta O O O O O O O O O O Ca Ca Ta Ta O O O O Ca Ca Ta Ta O O O O O O O O Ca Ta O O Cd Se Cd Se Cd Se Cd Se Cd Se Cd Se Cd Se Cd Se Cd Se Cd Se Cd Se Cd Se Cd Se Cd Se Cd Se Cd Se Cd Se Cd Se Cd Se Cd Se Cd Se Cd Se Cd Se Cd Se Cd Se Cd Se Cd Se Cd Se Cd Se Cd Se Cd Se Cd Se Cd Se", "substrate_atoms": 110, "positions_from_the_learned_potential_A": [[5.86, 2.85, 6.55], [1.5, 2.85, 6.54], [3.67, 3.96, 7.05], [7.36, 3.8, 7.04], [1.37, 5.4, 7.3], [6.0, 5.41, 7.3], [1.88, 1.3, 8.66], [5.48, 1.3, 8.67], [1.76, 6.42, 8.85], [5.6, 6.42, 8.86], [3.68, 2.78, 8.81], [7.36, 0.31, 8.99], [0.0, 7.27, 8.77], [3.68, 6.17, 8.46], [7.36, 3.28, 8.84], [3.68, 10.11, 8.8], [1.47, 5.22, 10.24], [2.26, 7.92, 10.01], [5.11, 7.92, 10.01], [5.89, 5.22, 10.24], [0.0, 9.18, 10.55], [3.68, 3.78, 10.77], [7.36, 3.82, 10.72], [3.68, 9.24, 10.42], [5.91, 2.67, 11.06], [5.1, 0.05, 11.08], [2.25, 0.04, 11.08], [1.45, 2.67, 11.06], [5.52, 6.51, 12.47], [1.84, 6.51, 12.47], [5.52, 1.3, 12.47], [1.84, 1.3, 12.47], [0.0, 7.81, 12.47], [3.68, 5.21, 12.47], [3.68, 2.01, 12.47], [0.0, 0.59, 12.47], [3.68, 8.4, 12.47], [0.0, 4.61, 12.47], [5.1, 0.0, 13.89], [5.94, 2.6, 13.89], [1.42, 2.6, 13.89], [2.26, 0.0, 13.89], [3.68, 3.9, 14.31], [0.0, 9.11, 14.31], [3.68, 9.11, 14.31], [0.0, 3.9, 14.31], [2.26, 7.81, 14.73], [1.42, 5.21, 14.73], [5.94, 5.21, 14.73], [5.1, 7.81, 14.73], [1.84, 1.3, 16.15], [5.52, 1.3, 16.15], [1.84, 6.51, 16.15], [5.52, 6.51, 16.15], [3.68, 2.6, 16.15], [0.0, 0.0, 16.15], [0.0, 7.21, 16.15], [3.68, 5.8, 16.15], [0.0, 3.2, 16.15], [3.68, 9.82, 16.15], [1.42, 5.21, 17.57], [2.26, 7.81, 17.57], [5.1, 7.81, 17.57], [5.94, 5.21, 17.57], [0.0, 9.11, 17.99], [3.68, 3.9, 17.99], [0.0, 3.9, 17.99], [3.68, 9.11, 17.99], [5.94, 2.6, 18.42], [5.1, 0.0, 18.42], [2.26, 0.0, 18.42], [1.42, 2.6, 18.42], [5.49, 6.63, 19.76], [1.9, 6.65, 19.79], [5.52, 1.25, 19.81], [1.86, 1.25, 19.81], [0.0, 7.87, 19.87], [3.69, 5.26, 19.78], [3.68, 2.05, 19.81], [0.0, 0.63, 19.81], [3.7, 8.46, 19.85], [7.34, 4.7, 19.82], [5.1, 0.04, 21.23], [5.91, 2.67, 21.2], [1.42, 2.64, 21.23], [2.26, 0.04, 21.24], [3.69, 3.82, 21.47], [7.36, 9.18, 21.8], [3.69, 9.26, 21.94], [7.35, 3.82, 21.56], [2.29, 7.91, 22.25], [1.54, 5.23, 21.96], [5.86, 5.27, 22.06], [5.15, 7.97, 22.37], [1.85, 1.33, 23.5], [5.46, 1.35, 23.69], [1.8, 6.37, 23.38], [5.63, 6.44, 23.46], [3.66, 2.81, 23.44], [7.32, 0.33, 23.28], [0.06, 7.22, 23.56], [3.71, 6.21, 23.83], [7.31, 3.47, 23.44], [3.66, 10.12, 23.54], [1.49, 5.23, 24.85], [5.96, 5.48, 25.1], [3.63, 3.89, 25.24], [0.01, 3.8, 25.34], [5.82, 2.88, 25.64], [1.32, 2.49, 25.54], [1.29, 2.48, 48.7], [3.53, 1.46, 49.46], [4.58, 2.2, 47.18], [4.62, 4.84, 46.99], [0.94, 2.23, 44.81], [3.43, 1.39, 44.91], [4.58, 2.2, 42.67], [4.61, 4.83, 42.67], [0.9, 2.2, 40.47], [3.39, 1.36, 40.47], [4.58, 2.2, 38.28], [4.61, 4.83, 38.27], [0.9, 2.2, 36.08], [3.39, 1.36, 36.08], [4.58, 2.2, 33.88], [4.61, 4.83, 33.88], [0.98, 2.19, 31.74], [3.47, 1.41, 31.63], [4.68, 2.29, 29.39], [4.6, 4.93, 29.34], [1.19, 1.86, 27.73], [3.63, 1.35, 27.22], [3.75, 9.42, 48.7], [5.98, 8.4, 49.46], [7.04, 9.15, 47.18], [7.08, 1.37, 46.99], [3.39, 9.17, 44.81], [5.88, 8.33, 44.91], [7.03, 9.14, 42.67], [7.07, 1.36, 42.67], [3.35, 9.14, 40.47], [5.84, 8.3, 40.47], [7.03, 9.14, 38.28], [7.07, 1.36, 38.27], [3.35, 9.14, 36.08], [5.84, 8.3, 36.08], [7.03, 9.14, 33.88], [7.07, 1.36, 33.88], [3.38, 9.2, 31.73], [5.84, 8.26, 31.66], [6.96, 9.02, 29.39], [7.05, 1.21, 29.68], [3.8, 9.29, 27.84], [6.1, 8.62, 26.94], [6.2, 5.95, 48.7], [1.08, 4.93, 49.46], [2.13, 5.68, 47.18], [2.17, 8.31, 46.99], [5.85, 5.7, 44.81], [0.97, 4.86, 44.91], [2.12, 5.67, 42.67], [2.16, 8.3, 42.67], [5.81, 5.67, 40.47], [0.93, 4.83, 40.47], [2.12, 5.67, 38.28], [2.16, 8.3, 38.27], [5.81, 5.67, 36.08], [0.93, 4.83, 36.08], [2.12, 5.67, 33.88], [2.16, 8.3, 33.88], [5.74, 5.63, 31.63], [0.88, 4.82, 31.75], [2.15, 5.7, 29.63], [2.15, 8.31, 29.54], [5.98, 6.13, 27.38], [0.62, 4.55, 27.85]], "relaxed_positions_A": [[5.86, 2.85, 6.55], [1.5, 2.85, 6.54], [3.67, 3.96, 7.05], [7.36, 3.8, 7.04], [1.37, 5.4, 7.3], [6.0, 5.41, 7.3], [1.88, 1.3, 8.66], [5.48, 1.3, 8.67], [1.76, 6.42, 8.85], [5.6, 6.42, 8.86], [3.68, 2.78, 8.81], [7.36, 0.31, 8.99], [0.0, 7.27, 8.77], [3.68, 6.17, 8.46], [7.36, 3.28, 8.84], [3.68, 10.11, 8.8], [1.47, 5.22, 10.24], [2.26, 7.92, 10.01], [5.11, 7.92, 10.01], [5.89, 5.22, 10.24], [0.0, 9.18, 10.55], [3.68, 3.78, 10.77], [7.36, 3.82, 10.72], [3.68, 9.24, 10.42], [5.91, 2.67, 11.06], [5.1, 0.05, 11.08], [2.25, 0.04, 11.08], [1.45, 2.67, 11.06], [5.52, 6.51, 12.47], [1.84, 6.51, 12.47], [5.52, 1.3, 12.47], [1.84, 1.3, 12.47], [0.0, 7.81, 12.47], [3.68, 5.21, 12.47], [3.68, 2.01, 12.47], [0.0, 0.59, 12.47], [3.68, 8.4, 12.47], [0.0, 4.61, 12.47], [5.1, 0.0, 13.89], [5.94, 2.6, 13.89], [1.42, 2.6, 13.89], [2.26, 0.0, 13.89], [3.68, 3.9, 14.31], [0.0, 9.11, 14.31], [3.68, 9.11, 14.31], [0.0, 3.9, 14.31], [2.26, 7.81, 14.73], [1.42, 5.21, 14.73], [5.94, 5.21, 14.73], [5.1, 7.81, 14.73], [1.84, 1.3, 16.15], [5.52, 1.3, 16.15], [1.84, 6.51, 16.15], [5.52, 6.51, 16.15], [3.68, 2.6, 16.15], [0.0, 0.0, 16.15], [0.0, 7.21, 16.15], [3.68, 5.8, 16.15], [0.0, 3.2, 16.15], [3.68, 9.82, 16.15], [1.42, 5.21, 17.57], [2.26, 7.81, 17.57], [5.1, 7.81, 17.57], [5.94, 5.21, 17.57], [0.0, 9.11, 17.99], [3.68, 3.9, 17.99], [0.0, 3.9, 17.99], [3.68, 9.11, 17.99], [5.94, 2.6, 18.42], [5.1, 0.0, 18.42], [2.26, 0.0, 18.42], [1.42, 2.6, 18.42], [5.49, 6.62, 19.77], [1.91, 6.65, 19.8], [5.51, 1.25, 19.81], [1.85, 1.25, 19.81], [0.0, 7.86, 19.87], [3.69, 5.26, 19.79], [3.67, 2.03, 19.82], [-0.0, 0.63, 19.81], [3.7, 8.46, 19.85], [7.34, 4.68, 19.83], [5.1, 0.03, 21.23], [5.91, 2.66, 21.21], [1.42, 2.64, 21.23], [2.26, 0.04, 21.24], [3.68, 3.81, 21.48], [7.35, 9.18, 21.79], [3.69, 9.25, 21.93], [7.35, 3.83, 21.57], [2.29, 7.9, 22.22], [1.52, 5.22, 21.98], [5.87, 5.26, 22.08], [5.15, 7.96, 22.35], [1.85, 1.32, 23.51], [5.47, 1.34, 23.67], [1.8, 6.38, 23.38], [5.62, 6.45, 23.46], [3.66, 2.81, 23.45], [7.32, 0.32, 23.3], [0.06, 7.23, 23.56], [3.71, 6.21, 23.85], [7.3, 3.44, 23.44], [3.66, 10.11, 23.54], [1.47, 5.22, 24.84], [5.97, 5.48, 25.11], [3.63, 3.9, 25.24], [0.01, 3.79, 25.33], [5.82, 2.88, 25.67], [1.32, 2.49, 25.55], [1.31, 2.48, 48.76], [3.55, 1.46, 49.51], [4.6, 2.2, 47.24], [4.64, 4.83, 47.05], [0.96, 2.22, 44.87], [3.45, 1.38, 44.96], [4.6, 2.2, 42.73], [4.63, 4.83, 42.73], [0.92, 2.2, 40.53], [3.4, 1.36, 40.53], [4.6, 2.2, 38.33], [4.63, 4.83, 38.33], [0.92, 2.2, 36.13], [3.4, 1.36, 36.13], [4.6, 2.2, 33.93], [4.63, 4.83, 33.93], [0.98, 2.18, 31.78], [3.48, 1.42, 31.68], [4.66, 2.29, 29.44], [4.63, 4.92, 29.38], [1.18, 1.9, 27.75], [3.63, 1.35, 27.26], [3.76, 9.42, 48.76], [6.0, 8.4, 49.51], [7.06, 9.14, 47.24], [7.09, 1.36, 47.05], [3.41, 9.17, 44.87], [5.9, 8.33, 44.96], [7.05, 9.14, 42.73], [7.09, 1.36, 42.73], [3.37, 9.14, 40.53], [5.86, 8.3, 40.53], [7.05, 9.14, 38.33], [7.09, 1.36, 38.33], [3.37, 9.14, 36.13], [5.86, 8.3, 36.13], [7.05, 9.14, 33.93], [7.09, 1.36, 33.93], [3.39, 9.2, 31.79], [5.86, 8.26, 31.72], [6.97, 9.02, 29.44], [7.05, 1.22, 29.71], [3.8, 9.29, 27.89], [6.1, 8.61, 26.99], [6.22, 5.95, 48.76], [1.09, 4.93, 49.51], [2.15, 5.67, 47.24], [2.19, 8.31, 47.05], [5.86, 5.69, 44.87], [0.99, 4.85, 44.96], [2.14, 5.67, 42.73], [2.18, 8.3, 42.73], [5.82, 5.67, 40.53], [0.95, 4.83, 40.53], [2.14, 5.67, 38.33], [2.18, 8.3, 38.33], [5.82, 5.67, 36.13], [0.95, 4.83, 36.13], [2.14, 5.67, 33.93], [2.18, 8.3, 33.93], [5.76, 5.62, 31.68], [0.9, 4.81, 31.81], [2.18, 5.69, 29.71], [2.16, 8.31, 29.6], [6.02, 6.1, 27.4], [0.7, 4.59, 27.85]], "largest_force_eV_per_A": 0.07}, "notes_on_the_results": {"warnings": ["Ca₂Ta₂O₇'s bare levels, and so the dipole, are those of its partly filled plane, and may be far from a real surface's. So may the line-up, where the crystals hardly bond."]}, "run_times": ["structure search with the learned potential PET-MAD and D3 (176 atoms): 626 s on 16 vCPUs (AMD EPYC).", "r²SCAN+rVV10 potentials and edges of a bulk crystal in our DFT code, 2 runs (2 to 22 atoms): 6 to 8 s each on 16 vCPUs (AMD EPYC, Intel Xeon).", "HSE06 band edges of a bulk crystal in our DFT code (22 atoms): 15 s on 60 vCPUs (Intel Xeon).", "HSE06 band edges of a bulk crystal in our DFT code (2 atoms): 11 s on 16 vCPUs (Intel Xeon).", "r²SCAN+rVV10 relaxation of a slab in our DFT code, 3 runs (66 to 176 atoms): 31 to 512 s each on 16 vCPUs (AMD EPYC).", "r²SCAN+rVV10 single point of a slab in our DFT code, 3 runs (66 to 176 atoms): 69 to 400 s each on 16 vCPUs (Intel Xeon)."]}